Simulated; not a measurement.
{"formula": "Ra2H2S", "space_group": "P-3m1", "property": "orbital make-up of the electronic states", "method": {"name": "r²SCAN+rVV10, with Löwdin's projections of the states", "program": "our DFT code", "known_error": "In our tests on 61 crystals, our DFT code and VASP agreed within 0.05 eV on a centre and 1 point on a share nine times in ten, but another choice of orbitals often changes a share by 10 to 60% of itself, and typically moves a centre by 0.1 eV, or by 0.3 for an early metal's d and 0.7 for a metal's p."}, "notes": ["Our DFT code projects the states on free atoms' orbitals, made orthogonal by Löwdin's method, and our own script averages over energy, so counts and shares are approximate.", "A shell's centre is the mean energy of the middle 80% of its filled states, over all its element's atoms, and its marks are the means around their 10% and 90% points. Its count includes its share of the bonds, so a formally empty shell has one too.", "Energies are from the valence-band top, and states are counted down to −12 eV, or −17 for S 3p. A shell may have gaps between its marks, so its centre is a mean and needn't be a level. Weight in a distant band can pull a mark far out, and the centre too.", "The shares of the highest filled and the lowest empty state are means over any states that are degenerate with them. Those within 0.3 eV can differ, since a flatter band nearby can outweigh that state.", "The rest of the states lies in shells that aren't named, such as most elements' outer s, or in no orbital, as between the atoms. Most metals' empty p shells aren't projected on, so their neighbours' counts and shares take in part of that weight.", "The empty d shell of Ra is projected on for the shares, and not for the counts.", "The d shell of Ra is wide enough to take in part of the neighbours' states, so its weight in the filled states can be too high.", "The values leave out spin–orbit coupling.", "The remaining notes are on the crystal's structure and ground state.", "Nearly all the compounds of Ra from which the hull is built are copies of like elements' compounds, so a missing competing phase is likelier than usual.", "The gap in r²SCAN+rVV10 is typically 20 to 30% too narrow, by our tests."], "structure": {"cell": {"a": 4.632, "c": 7.55}, "sites": [["Ra", "2d", "1/3", "2/3", 0.2505], ["H", "2d", "1/3", "2/3", 0.622], ["S", "1a", 0, 0, 0]], "relaxed_in": "r²SCAN+rVV10", "starting_structure": "a guess, made by putting other elements into another crystal's structure, with its cell estimated from like compounds, by learned potentials and a fit to DFT's volumes"}, "values": {"filled_shells": {"H 1s": {"electrons_per_atom": 1.7, "centre_eV": -0.81, "lower_mark_eV": -2.7, "upper_mark_eV": -0.2}, "S 3p": {"electrons_per_atom": 5.5, "centre_eV": -0.65, "lower_mark_eV": -1.5, "upper_mark_eV": -0.2}}, "shares_within_0.3_eV_of_the_valence_band_top_percent": {"S 3p": 50, "H 1s": 31, "Ra 6d": 11, "the rest": 8}, "shares_within_0.3_eV_of_the_conduction_band_bottom_percent": {"Ra 6d": 89, "S 3p": 2, "H 1s": 1, "the rest": 9}, "shares_of_the_highest_filled_state_percent": {"S 3p": 48, "H 1s": 47, "Ra 6d": 3, "the rest": 3}, "shares_of_the_lowest_empty_state_percent": {"Ra 6d": 89, "H 1s": 1, "the rest": 10}}, "ground_state": {"method": "r²SCAN+rVV10", "program": "our DFT code", "energy_above_hull_meV_per_atom": 28, "magnetic_order": "none"}, "run_times": {"this_property": ["Our DFT code, r²SCAN+rVV10 single point with density of states, 2 runs (5 atoms, 144 k-points, 1,568-point k-mesh for the density of states): 9 to 11 s each on 16 vCPUs (Intel Xeon).", "Of these, the runs added for the analysis of the shells (methods run: r²SCAN+rVV10) used 2.9 vCPU-minutes.", "Of these, the runs added for the analysis of the band edges (methods run: r²SCAN+rVV10) used 2.4 vCPU-minutes.", "A calculation may also rest on runs that weren't added for it."]}}